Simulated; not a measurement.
{"subject": "The ideal tensile strength of the Σ5 (310)[001] symmetric tilt boundary of Cu (fcc), with Sc in place of Cu", "series": ["Tensile strength of the Σ5 (310)[001] symmetric tilt boundary of Cu (fcc) with guests, at 4.9 atoms per nm²", "Tensile strength of grain boundaries of Cu (fcc) with Sc"], "method": "Plane-wave PAW DFT in VASP 6.6.1 (our patched build, which its runs name), at 0 K, without vibrations or spin–orbit coupling. A periodic bicrystal is stretched along its boundaries' normal, with its width held at the bulk's and no shear strain, and its atoms are relaxed at each step. The strength is the highest normal stress on that path. r²SCAN, PBEsol and RPBE each have a path of their own, on their own lattice and with their own random shaking. The cell is too small for a crack or a dislocation to start locally, so this is an ideal strength, far above a real one. The cell has 40 sites, is 3.6 Å across at its narrowest, and has two equivalent boundaries about 12 Å apart. Their starting form was proposed by a search on potentials, relaxed by DFT in our DFT code, and scaled to VASP's lattice. Strains count from that clean cell's height. Each boundary has one Sc atom for every 0.20 nm², started at the site that was lowest for it in a wider cell, though another may be lower at this coverage. Whether so much would gather there isn't tested. A large guest's path starts compressed, and that of a small one on a site may start stretched. The clean boundary is pulled in the same cell, which may be wider than its smallest repeat, and so weaker. The steps are of 3% strain, until the stress has fallen by a fifth, or for three steps after its highest. A bicrystal goes on past such a fall while it has slid more than it has opened, and for up to six steps after its highest while its stress is rising again. Two more, of 1.5% and 0.75%, then start from the highest point so far, and from any earlier peak that it fell a fifth from. Each step's start is shaken by 0.02 Å, and relaxed without symmetry, by an optimiser of ours, to 0.008 eV/Å, or until its stress is 30% under the highest. So a stress that is marked as not fully relaxed shows only where we stopped, and might have fallen to nothing. No test for saddles follows, and the highest point usually lies slightly past an instability. The datasets are Cu and Sc_sv, the cutoff is 450 eV, and the Gaussian smearing is 0.15 eV. The bicrystal's mesh is 8×5×1. Stresses are corrected for the basis's own (Pulay) stress, which was found from the bulk's energies, and is +0.9 GPa in r²SCAN. The k-points that are listed for the lattice's runs are counted before the crystal's symmetry reduced them. The paths have no spin. r²SCAN's highest point is also solved from a start with parallel moments on its transition metals, though a rough first run in PBEsol can remove weak ones.", "known_errors": "In our tests, other shaking and a finer k-mesh changed 15 strengths of six boundaries by a median 2%, but one by over 10% (Cu with Bi), and moved Cu's stresses before the peak by up to 9% of its strength, and Al's by about 5%. Merely rerunning an Ir boundary that rearranges changed its strength by up to 12%. Doubling the cell's narrow side lowered the strength of Mo's Σ5 (310) by 11%, and made the Σ3 (111) of Mo and W give way sooner too, but didn't change that of NiAl's Σ5 (310). A second code, our DFT code, with the unstretched cell's height and shear relaxed, gave seven r²SCAN strengths from 5% lower to 0.5% higher. ", "lab_check": "This sort passed its lab check, of the sign of a guest's effect in metals, but with no margin. By the median of two or three boundaries, r²SCAN had the right sign for 36 of 37 pairs of guest and metal that mechanical tests find embrittled, and for 4 of 6 that they find strengthened. Three of those six changes are within 2% of zero, and it wrongly has Th weaken Ir by about 30%. Two more pairs had too few values. Most of the measurements are loose, and the strengths' sizes are unchecked.", "the_clean_boundary": {"strain_percent_and_stress_GPa": {"r²SCAN": [[0.0, 1.0], [3.0, 5.9], [6.0, 10.0], [9.0, 12.5], [12.0, 15.1], [15.0, 17.3], [15.75, 17.5], [16.5, 10.7, "not fully relaxed"], [18.0, 11.9, "not fully relaxed"], [21.0, 11.5, "not fully relaxed"], [24.0, 10.8, "not fully relaxed"]], "PBEsol": [[0.0, 0.9], [3.0, 6.2], [6.0, 10.4], [9.0, 13.7], [12.0, 16.0], [15.0, 18.0], [16.5, 18.6], [17.25, 11.4, "not fully relaxed"], [18.0, 12.5, "not fully relaxed"]], "RPBE": [[0.0, 0.6], [3.0, 4.5], [6.0, 7.5], [9.0, 9.6], [12.0, 11.4], [15.0, 12.7], [15.75, 12.6], [16.5, 8.4, "not fully relaxed"], [18.0, 8.3, "not fully relaxed"]]}, "strength_GPa": {"r²SCAN": 17.5, "PBEsol": 18.6, "RPBE": 12.7}, "r²SCAN_at_the_highest_stress": {"mean_sideways_stress_GPa": 12.2, "shear_stress_on_the_plane_GPa": 0.0}, "r²SCAN_structures": {"most_stretched_bond": {"atoms": "Cu–Cu", "length_A": {"at_0_percent": 2.89, "at_the_highest_stress": 4.15}, "its_nearer_atom_from_a_boundary_A": 0.0}, "roomiest_hole": {"at_0_percent": {"radius_to_the_nearest_nucleus_A": 2.0, "that_atom's_first_distance_from_a_boundary_A": 2}, "at_the_highest_stress": {"radius_to_the_nearest_nucleus_A": 2.2, "that_atom's_first_distance_from_a_boundary_A": 1}, "at_24_percent_not_fully_relaxed": {"radius_to_the_nearest_nucleus_A": 3.0, "that_atom's_first_distance_from_a_boundary_A": 2}}, "largest_sideways_slip_between_neighbours_A": {"at_the_highest_stress": 0.2, "at_24_percent_not_fully_relaxed": 2.2}}}, "the_boundary_with_Sc": {"strain_percent_and_stress_GPa": {"r²SCAN": [[0.0, -3.6], [3.0, 1.8], [6.0, 6.4], [9.0, 10.5], [12.0, 13.8], [15.0, 16.1], [18.0, 17.6], [21.0, 18.5], [22.5, 18.7], [23.25, 12.8, "not fully relaxed"], [24.0, 13.0, "not fully relaxed"], [27.0, 12.8, "not fully relaxed"], [30.0, 12.2, "not fully relaxed"]], "PBEsol": [[0.0, -3.5], [3.0, 2.2], [6.0, 7.0], [9.0, 11.1], [12.0, 14.5], [15.0, 16.9], [18.0, 18.4], [21.0, 19.2], [22.5, 19.4], [23.25, 19.3], [24.0, 12.7, "not fully relaxed"], [27.0, 12.9, "not fully relaxed"]], "RPBE": [[0.0, -2.5], [3.0, 1.7], [6.0, 5.3], [9.0, 8.4], [12.0, 11.0], [15.0, 12.8], [18.0, 14.0], [21.0, 14.7], [22.5, 14.9], [23.25, 10.6, "not fully relaxed"], [24.0, 9.9, "not fully relaxed"]]}, "strength_GPa": {"r²SCAN": 18.7, "PBEsol": 19.4, "RPBE": 14.9}, "r²SCAN_at_the_highest_stress": {"mean_sideways_stress_GPa": 11.9, "shear_stress_on_the_plane_GPa": 0.0}, "r²SCAN_structures": {"most_stretched_bond": {"atoms": "Cu–Cu", "length_A": {"at_0_percent": 2.45, "at_the_highest_stress": 3.7}, "its_nearer_atom_from_a_boundary_A": 1.2}, "roomiest_hole": {"at_0_percent": {"radius_to_the_nearest_nucleus_A": 2.0, "that_atom's_first_distance_from_a_boundary_A": 1}, "at_the_highest_stress": {"radius_to_the_nearest_nucleus_A": 2.1, "that_atom's_first_distance_from_a_boundary_A": 0}, "at_30_percent_not_fully_relaxed": {"radius_to_the_nearest_nucleus_A": 2.8, "that_atom's_first_distance_from_a_boundary_A": 0}}, "largest_sideways_slip_between_neighbours_A": {"at_the_highest_stress": 0.4, "at_30_percent_not_fully_relaxed": 1.9}}}, "result": {"strength_GPa": {"r²SCAN": 18.7, "PBEsol": 19.4, "RPBE": 14.9}, "change_from_the_clean_boundary_percent": {"r²SCAN": 6.8, "PBEsol": 4.6, "RPBE": 16.8}, "agreement": "The methods span 23% of the highest strength. In RPBE it's stronger than the clean boundary. In r²SCAN and PBEsol it's within 10% of the clean boundary, which is too close to tell."}, "structure": {"about": "The bicrystal at its highest stress, relaxed in r²SCAN, in Cartesian Å. Its boundaries began near 0.5 and 0.0 of its height.", "cell": [[3.583, 0.0, 0.0], [0.0, 5.665, 0.0], [0.0, 0.0, 28.56]], "atoms": ["Cu 0.91 1.35 -0.01", "Cu 0.91 3.07 1.85", "Cu 2.71 1.33 2.23", "Cu 0.91 5.33 2.93", "Cu 2.71 3.63 3.65", "Cu 0.91 1.92 4.25", "Cu 2.71 0.25 4.88", "Cu 0.92 4.23 5.54", "Cu 2.71 2.54 6.18", "Cu 0.92 0.85 6.81", "Cu 2.71 4.83 7.47", "Cu 0.92 3.14 8.11", "Cu 2.71 1.45 8.75", "Cu 0.92 5.43 9.40", "Cu 2.71 3.76 10.03", "Cu 0.92 2.05 10.63", "Cu 2.71 0.35 11.36", "Cu 0.92 4.35 12.06", "Cu 2.71 2.62 12.44", "Cu 2.71 4.33 14.29", "Cu 2.71 2.61 16.13", "Cu 0.92 4.35 16.50", "Cu 2.71 0.34 17.20", "Cu 0.92 2.05 17.93", "Cu 2.71 3.76 18.53", "Cu 0.92 5.42 19.16", "Cu 2.71 1.45 19.81", "Cu 0.92 3.14 20.45", "Cu 2.71 4.83 21.09", "Cu 0.92 0.85 21.75", "Cu 2.71 2.54 22.39", "Cu 0.92 4.23 23.02", "Cu 2.71 0.25 23.68", "Cu 0.92 1.91 24.31", "Cu 2.71 3.63 24.91", "Cu 0.92 5.33 25.65", "Cu 2.71 1.33 26.34", "Cu 0.92 3.06 26.70", "Sc 0.92 1.06 14.28", "Sc 2.71 4.62 -0.04"]}, "run_times": ["r²SCAN stresses of the perfect crystal, for its lattice, in VASP (1 atoms): 138 s on 16 vCPUs (AMD EPYC).", "PBEsol stresses of the perfect crystal, for its lattice, in VASP (1 atoms): 50 s on 16 vCPUs (AMD EPYC).", "RPBE stresses of the perfect crystal, for its lattice, in VASP (1 atoms): 86 s on 16 vCPUs (AMD EPYC).", "r²SCAN relaxation in VASP, 24 runs (40 atoms): 963 to 6,742 s each on 32 vCPUs (AMD EPYC, Intel Xeon).", "r²SCAN single point from other starting moments in VASP (40 atoms): 1,172 s on 32 vCPUs (AMD EPYC).", "PBEsol relaxation in VASP, 21 runs (40 atoms): 345 to 6,182 s each on 32 vCPUs (AMD EPYC, Intel Xeon).", "RPBE relaxation in VASP, 20 runs (40 atoms): 642 to 2,759 s each on 32 vCPUs (AMD EPYC, Intel Xeon)."]}